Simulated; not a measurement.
{"material": "Fm-3m CoSi₂(111) on I-42m Cu₂CdSnTe₄(001)", "family": "metals on semiconductors and insulators", "design": {"substrate": "Cu2CdSnTe4", "film": "CoSi2", "fit": 1}, "method": "One abrupt interface between two stoichiometric slabs in vacuum, at 0 K, with the film strained to the substrate. Indices are on the axes of each space group's standard setting. Each crystal was relaxed beforehand in r²SCAN+rVV10 in VASP. The learned potential PET-MAD ranked its faces and endings, and with D3 chose the arrangement, and but for magnetic metals and some other magnets set the film's thinning and inner displacements and each slab's far face, which DFT holds as they are. r²SCAN+rVV10 in our DFT code (PAW, 480 eV, dipole correction) relaxed up to 6 Å on each side of the interface, and the same atoms of each slab alone, for up to three pairs of endings. The values are those of the pair with the highest work of separation less the cost of its two cuts, which is the potential's less what the bare slabs gain in DFT. Band edges are those of the unstrained bulk crystals in HSE06, plus any spin–orbit shift from r²SCAN in VASP, lined up by the atoms' potentials in each slab's middle, and followed to the interface along any field there.", "check_against_measurements": {"summary": "The barriers were compared with published measurements on 249 pairs, whatever face was measured and with a pair's two barriers related by its measured gap, and were 0.45 eV off for electrons and 0.53 for holes (root mean square), with the largest misses on wide gaps. Their differences between two substrates under one metal beat predicting none, though for electrons only narrowly without the gaps of over 5 eV, but those between two metals on one substrate didn't: they were 0.44 eV off against 0.38, though 70% of those measured at 0.2 eV or more had the right sign. The works were compared with those of 62 pairs, mostly from liquid drops on ceramics or glass and then raised by 28% (the median by which the solid metals' calculated surface energies exceed their liquids' measured surface tensions), and were 0.76 J/m² too high on average, most of all on nitrides, SiC and diamond, and their differences were worse than predicting none (1.04 against 0.54 J/m²). The dipole is unchecked. Where two metals' barriers were calculated to differ by 0.65 eV or more, the measured difference was typically a third of that, so a ranking of metals is the calculation's, and may not hold in real contacts. The 25 electron barriers that were calculated at 0.6 eV or less, with 1.5 eV or more for holes, were 0.5 eV too low on average. About a fifth of the library was added after this comparison: most of its magnets, ordered alloys and semimetals, every crystal of over 24 atoms, and those with Pr, Nd or a noble gas. Eleven electron barriers with those metals, seven of them Cr's, were then 0.77 eV off, or 0.43 without Cr on BN, which was 2.2 eV too low. Three more were stopped unfinished.", "properties": {"electron barrier": {"bar": "missed, with an error in a change of substrate of 0.63 eV, against a bar of 0.40 and 1.31 for predicting no change", "least_change_taken_as_resolved": "0.65 eV"}, "hole barrier": {"bar": "missed, with an error in a change of substrate of 0.80 eV, against a bar of 0.40 and 1.71 for predicting no change", "least_change_taken_as_resolved": "0.8 eV"}}, "failed": {"a barrier's change between two metals on one substrate": "an error of 0.44 eV, against a bar of 0.40 and 0.38 for predicting no change", "work of separation": "an error in a change of 1.04 J/m², against a bar of 0.45 and 0.54 for predicting no change"}}, "warnings": ["Spin–orbit coupling may close or invert Cu₂CdSnTe₄'s gap, which these edges don't allow for, so they may be out by a few tenths of an eV.", "Nothing tests how far the two crystals would react in time, or whether this interface could be grown. Other faces, endings or oxygen contents can give very different values."], "caution": "Some of these results are doubtful; see the notes after them.", "substrate": {"formula": "Cu2CdSnTe4", "space_group": "I-42m", "lattice_lengths_A": [6.214, 6.214, 12.35], "face": "(001)", "cells_in_the_ending": 1, "outer_planes_before_relaxing": "Cu, Te₂ at 1.3 Å (the cut goes through a plane of Cu₂, and leaves it partly filled, with Cu)", "on_the_relaxed_bare_face": "each element's outermost atom lies at a depth of 0.0 Å for Te, 0.0 Å for Cu, 1.7 Å for Cd and 1.8 Å for Sn", "hse06_gap_eV": 0.51, "r2scan_rvv10_gap_without_spin_orbit_coupling_eV": 0.17, "spin_orbit_coupling_included": true, "bare_ionisation_energy_eV": 4.87, "bare_electron_affinity_eV": 4.36}, "film": {"formula": "CoSi2", "space_group": "Fm-3m", "lattice_lengths_A": [5.308, 5.308, 5.308], "face": "(111)", "cells_in_the_ending": 1, "outer_planes_before_relaxing": "Si, Co at 0.8 Å, Si at 1.5 Å", "on_the_relaxed_bare_face": "each element's outermost atom lies at a depth of 0.0 Å for Si and 0.7 Å for Co", "note": "The lattice lengths are the unstrained crystal's, and the bare levels the strained film's.", "bare_work_function_eV": 5.17}, "fit": "10 cells of CoSi₂(111) on 3 of Cu₂CdSnTe₄(001), with [1-21] along [100], in 115.8 Å² and 216 atoms; the film is strained by −0.7% and −4.4% in the plane and +2.4% along its normal", "values": {"electron_barrier_eV": 0.41, "hole_barrier_eV": 0.11, "work_of_separation_J_per_m2": 0.89, "shortest_distance_across_A": 2.4, "interface_dipole_eV": 0.4}, "standard_errors": {"electron_barrier_eV": 0.2, "hole_barrier_eV": 0.2, "interface_dipole_eV": 0.2}, "definitions": {"electron_barrier_eV": "The substrate's conduction edge less the Fermi level.", "hole_barrier_eV": "The Fermi level less the substrate's valence edge.", "work_of_separation_J_per_m2": "The energy to part the interface into two relaxed slabs, with the film still strained.", "shortest_distance_across_A": "The shortest distance between an atom of the substrate and one of the film.", "interface_dipole_eV": "How far joining raises the film's levels against the substrate's, from where a common vacuum level puts them.", "standard_errors": "Rough allowances for tied endings, a field in a slab, charge in r²SCAN's bands or a semimetal's gap on the k-mesh. They aren't statistical, and leave out the method's own error."}, "search": ["the learned potential PET-MAD, with D3's dispersion, relaxed 32 placings, and has a work of separation of 0.88 J/m² for this one", "Cu₂CdSnTe₄ ends, before relaxing and in one cell of its face, in Cu, Te₂ at 1.3 Å (the cut goes through a plane of Cu₂, and leaves it partly filled, with Cu)", "CoSi₂ ends, before relaxing and in one cell of its face, in Si, Co at 0.8 Å, Si at 1.5 Å"], "other_endings": [], "bonding": "shortest distance across 2.40 Å (Si–Cu, the film's atom first); contacts within 1.17 times their covalent radii and 0.7 Å of both atoms' shortest: Si–Cu 8.6 per nm² at 2.40–2.71 Å, Co–Cu 6.0 per nm² at 2.41–2.71 Å, Si–Te 5.2 per nm² at 2.66–2.81 Å, Co–Te 1.7 per nm² at 2.67–2.68 Å", "structure": {"cell_A": [[6.214, 0.0, 0.0], [0.0, 18.641, 0.0], [0.0, 0.0, 50.4]], "symbols": "Cu Te Te Cd Sn Te Te Cu Cu Te Te Cd Sn Te Te Cu Cu Te Te Cd Sn Te Te Cu Cu Te Te Cd Sn Te Te Cu Cu Te Te Cd Sn Te Te Cu Cu Te Te Cd Sn Te Te Cu Cu Te Te Cd Sn Te Te Cu Cu Te Te Cd Sn Te Te Cu Cu Te Te Cd Sn Te Te Cu Cu Te Te Cd Sn Te Te Cu Cu Te Te Cd Sn Te Te Cu Cu Te Te Cd Sn Te Te Cu Si Co Si Si Co Si Si Co Si Si Co Si Si Co Si Si Co Si Si Co Si Si Co Si Si Co Si Si Co Si Si Co Si Si Co Si Si Co Si Si Co Si Si Co Si Si Co Si Si Co Si Si Co Si Si Co Si Si Co Si Si Co Si Si Co Si Si Co Si Si Co Si Si Co Si Si Co Si Si Co Si Si Co Si Si Co Si Si Co Si Si Co Si Si Co Si Si Co Si Si Co Si Si Co Si Si Co Si Si Co Si Si Co Si Si Co Si Si Co Si", "substrate_atoms": 96, "positions_from_the_learned_potential_A": [[3.11, 0.03, 7.45], [4.88, 1.68, 7.45], [1.37, 4.56, 7.45], [3.1, 3.1, 9.15], [6.21, 18.63, 9.23], [1.55, 1.54, 10.96], [4.66, 4.67, 10.96], [0.0, 3.11, 12.29], [3.11, 0.0, 12.29], [1.57, 4.65, 13.62], [4.65, 1.57, 13.62], [0.0, 0.0, 15.38], [3.11, 3.11, 15.38], [4.65, 4.65, 17.13], [1.57, 1.57, 17.13], [3.11, 0.0, 18.46], [0.0, 3.11, 18.46], [4.67, 1.54, 19.8], [1.54, 4.67, 19.8], [3.11, 3.11, 21.55], [0.0, 0.0, 21.55], [1.54, 1.54, 23.31], [4.67, 4.67, 23.31], [0.0, 3.11, 24.64], [3.11, 0.0, 24.64], [1.63, 4.61, 26.0], [4.61, 1.61, 25.99], [5.94, 18.46, 27.67], [2.52, 2.52, 27.76], [4.31, 4.2, 29.35], [0.89, 0.86, 30.25], [5.37, 2.74, 31.23], [3.11, 6.24, 7.45], [4.88, 7.89, 7.45], [1.37, 10.78, 7.45], [3.1, 9.31, 9.15], [6.21, 6.21, 9.23], [1.55, 7.75, 10.96], [4.66, 10.88, 10.96], [0.0, 9.32, 12.29], [3.11, 6.21, 12.29], [1.57, 10.86, 13.62], [4.65, 7.78, 13.62], [0.0, 6.21, 15.38], [3.11, 9.32, 15.38], [4.65, 10.86, 17.13], [1.57, 7.78, 17.13], [3.11, 6.21, 18.46], [0.0, 9.32, 18.46], [4.67, 7.75, 19.8], [1.54, 10.89, 19.8], [3.11, 9.32, 21.55], [0.0, 6.21, 21.55], [1.54, 7.75, 23.31], [4.67, 10.89, 23.31], [0.0, 9.32, 24.64], [3.11, 6.21, 24.64], [1.68, 10.73, 25.97], [4.62, 7.84, 26.02], [5.7, 5.69, 27.42], [2.73, 8.89, 27.96], [4.13, 11.13, 29.2], [0.13, 7.9, 30.24], [5.37, 10.25, 31.24], [3.11, 12.46, 7.45], [4.88, 14.11, 7.45], [1.37, 16.99, 7.45], [3.1, 15.52, 9.15], [6.21, 12.42, 9.23], [1.55, 13.97, 10.96], [4.66, 17.1, 10.96], [0.0, 15.53, 12.29], [3.11, 12.43, 12.29], [1.57, 17.07, 13.62], [4.65, 13.99, 13.62], [0.0, 12.43, 15.38], [3.11, 15.53, 15.38], [4.65, 17.07, 17.13], [1.57, 13.99, 17.13], [3.11, 12.43, 18.46], [0.0, 15.53, 18.46], [4.67, 13.97, 19.8], [1.54, 17.1, 19.8], [3.11, 15.53, 21.55], [0.0, 12.43, 21.55], [1.54, 13.97, 23.31], [4.67, 17.1, 23.31], [0.0, 15.53, 24.64], [3.11, 12.43, 24.64], [1.54, 17.09, 25.98], [4.64, 13.99, 25.91], [6.07, 12.11, 27.52], [2.95, 15.34, 27.64], [4.22, 17.02, 29.38], [1.23, 13.89, 29.3], [6.09, 15.66, 30.55], [2.41, 0.91, 42.95], [0.31, 0.91, 42.29], [1.32, 2.77, 41.44], [0.32, 0.91, 39.97], [1.32, 2.77, 39.15], [2.33, 0.91, 38.31], [1.32, 2.77, 36.86], [2.3, 0.92, 36.01], [0.21, 0.91, 35.18], [2.29, 0.93, 33.73], [0.19, 0.95, 32.81], [1.36, 2.84, 32.24], [2.41, 4.64, 42.95], [0.31, 4.64, 42.29], [1.32, 6.5, 41.44], [0.32, 4.63, 39.97], [1.32, 6.5, 39.15], [2.33, 4.64, 38.31], [1.31, 6.5, 36.85], [2.31, 4.63, 36.03], [0.22, 4.64, 35.19], [2.31, 4.62, 33.75], [0.18, 4.59, 32.87], [1.19, 6.44, 32.16], [5.52, 2.77, 42.95], [3.42, 2.77, 42.29], [4.43, 4.64, 41.44], [3.42, 2.77, 39.97], [4.43, 4.63, 39.15], [5.43, 2.77, 38.31], [4.42, 4.64, 36.84], [5.44, 2.77, 36.05], [3.34, 2.77, 35.21], [5.45, 2.76, 33.82], [3.41, 2.78, 32.9], [4.27, 4.74, 32.1], [2.41, 8.37, 42.95], [0.31, 8.36, 42.29], [1.32, 10.23, 41.44], [0.32, 8.36, 39.97], [1.32, 10.23, 39.15], [2.33, 8.36, 38.31], [1.32, 10.23, 36.85], [2.29, 8.37, 36.0], [0.2, 8.37, 35.16], [2.27, 8.37, 33.71], [0.17, 8.43, 32.82], [1.35, 10.29, 32.24], [5.52, 6.5, 42.95], [3.42, 6.5, 42.29], [4.43, 8.36, 41.44], [3.42, 6.5, 39.97], [4.43, 8.36, 39.15], [5.43, 6.5, 38.31], [4.41, 8.36, 36.84], [5.42, 6.51, 35.99], [3.31, 6.5, 35.2], [5.39, 6.5, 33.68], [3.24, 6.49, 32.91], [4.24, 8.25, 32.16], [2.41, 12.09, 42.95], [0.31, 12.09, 42.29], [1.32, 13.96, 41.44], [0.32, 12.09, 39.97], [1.32, 13.96, 39.15], [2.33, 12.09, 38.31], [1.32, 13.94, 36.85], [2.32, 12.08, 36.01], [0.23, 12.11, 35.18], [2.34, 12.08, 33.71], [0.22, 12.08, 32.85], [1.23, 13.98, 32.12], [5.52, 10.23, 42.95], [3.42, 10.23, 42.29], [4.43, 12.09, 41.44], [3.42, 10.23, 39.97], [4.43, 12.09, 39.15], [5.43, 10.23, 38.31], [4.42, 12.09, 36.85], [5.43, 10.23, 36.04], [3.33, 10.21, 35.19], [5.45, 10.26, 33.81], [3.41, 10.19, 32.88], [4.32, 12.18, 32.18], [2.41, 15.82, 42.95], [0.31, 15.82, 42.29], [1.32, 17.68, 41.44], [0.32, 15.82, 39.97], [1.32, 17.68, 39.15], [2.33, 15.82, 38.31], [1.31, 17.68, 36.85], [2.31, 15.81, 36.05], [0.22, 15.82, 35.2], [2.3, 15.79, 33.77], [0.21, 15.83, 32.91], [1.24, 17.63, 32.19], [5.52, 13.96, 42.95], [3.42, 13.96, 42.29], [4.43, 15.82, 41.44], [3.42, 13.96, 39.97], [4.43, 15.82, 39.15], [5.43, 13.96, 38.31], [4.42, 15.82, 36.84], [5.43, 13.95, 36.02], [3.33, 13.96, 35.2], [5.43, 13.95, 33.72], [3.31, 13.96, 32.9], [4.32, 15.83, 32.23], [5.52, 17.69, 42.95], [3.42, 17.68, 42.29], [4.43, 0.91, 41.44], [3.42, 17.68, 39.97], [4.43, 0.91, 39.15], [5.43, 17.68, 38.31], [4.41, 0.9, 36.85], [5.43, 17.7, 36.01], [3.32, 17.68, 35.24], [5.42, 17.7, 33.71], [3.29, 17.67, 32.99], [4.25, 0.83, 32.25]], "relaxed_positions_A": [[3.11, 0.03, 7.45], [4.88, 1.68, 7.45], [1.37, 4.56, 7.45], [3.1, 3.1, 9.15], [6.21, 18.63, 9.23], [1.55, 1.54, 10.96], [4.66, 4.67, 10.96], [0.0, 3.11, 12.29], [3.11, 0.0, 12.29], [1.57, 4.65, 13.62], [4.65, 1.57, 13.62], [0.0, 0.0, 15.38], [3.11, 3.11, 15.38], [4.65, 4.65, 17.13], [1.57, 1.57, 17.13], [3.11, 0.0, 18.46], [0.0, 3.11, 18.46], [4.67, 1.54, 19.8], [1.54, 4.67, 19.8], [3.11, 3.11, 21.55], [0.0, 0.0, 21.55], [1.54, 1.54, 23.31], [4.67, 4.67, 23.31], [0.0, 3.11, 24.64], [3.11, 0.0, 24.64], [1.63, 4.61, 26.01], [4.61, 1.62, 25.98], [5.94, 18.46, 27.65], [2.49, 2.49, 27.73], [4.3, 4.19, 29.33], [0.97, 0.87, 30.21], [5.38, 2.69, 31.18], [3.11, 6.24, 7.45], [4.88, 7.89, 7.45], [1.37, 10.78, 7.45], [3.1, 9.31, 9.15], [6.21, 6.21, 9.23], [1.55, 7.75, 10.96], [4.66, 10.88, 10.96], [0.0, 9.32, 12.29], [3.11, 6.21, 12.29], [1.57, 10.86, 13.62], [4.65, 7.78, 13.62], [0.0, 6.21, 15.38], [3.11, 9.32, 15.38], [4.65, 10.86, 17.13], [1.57, 7.78, 17.13], [3.11, 6.21, 18.46], [0.0, 9.32, 18.46], [4.67, 7.75, 19.8], [1.54, 10.89, 19.8], [3.11, 9.32, 21.55], [0.0, 6.21, 21.55], [1.54, 7.75, 23.31], [4.67, 10.89, 23.31], [0.0, 9.32, 24.64], [3.11, 6.21, 24.64], [1.68, 10.72, 26.0], [4.61, 7.85, 26.04], [5.7, 5.69, 27.39], [2.74, 8.9, 28.02], [4.08, 11.25, 29.26], [0.04, 7.88, 30.19], [5.44, 10.25, 31.2], [3.11, 12.46, 7.45], [4.88, 14.11, 7.45], [1.37, 16.99, 7.45], [3.1, 15.52, 9.15], [6.21, 12.42, 9.23], [1.55, 13.97, 10.96], [4.66, 17.1, 10.96], [0.0, 15.53, 12.29], [3.11, 12.43, 12.29], [1.57, 17.07, 13.62], [4.65, 13.99, 13.62], [0.0, 12.43, 15.38], [3.11, 15.53, 15.38], [4.65, 17.07, 17.13], [1.57, 13.99, 17.13], [3.11, 12.43, 18.46], [0.0, 15.53, 18.46], [4.67, 13.97, 19.8], [1.54, 17.1, 19.8], [3.11, 15.53, 21.55], [0.0, 12.43, 21.55], [1.54, 13.97, 23.31], [4.67, 17.1, 23.31], [0.0, 15.53, 24.64], [3.11, 12.43, 24.64], [1.53, 17.1, 25.97], [4.64, 13.98, 25.9], [6.04, 12.09, 27.49], [2.95, 15.36, 27.63], [4.19, 17.09, 29.38], [1.17, 13.94, 29.27], [6.03, 15.71, 30.54], [2.42, 0.91, 42.99], [0.32, 0.9, 42.32], [1.33, 2.77, 41.47], [0.32, 0.9, 40.01], [1.33, 2.77, 39.18], [2.33, 0.9, 38.35], [1.33, 2.77, 36.89], [2.3, 0.91, 36.02], [0.21, 0.9, 35.19], [2.29, 0.93, 33.73], [0.18, 0.97, 32.78], [1.39, 2.83, 32.17], [2.42, 4.63, 42.99], [0.32, 4.63, 42.32], [1.33, 6.5, 41.47], [0.32, 4.63, 40.01], [1.33, 6.49, 39.18], [2.33, 4.63, 38.35], [1.31, 6.5, 36.87], [2.31, 4.63, 36.03], [0.2, 4.64, 35.2], [2.31, 4.6, 33.74], [0.16, 4.57, 32.86], [1.15, 6.44, 32.13], [5.52, 2.77, 42.99], [3.43, 2.77, 42.32], [4.44, 4.63, 41.47], [3.43, 2.77, 40.01], [4.44, 4.63, 39.18], [5.44, 2.77, 38.35], [4.42, 4.64, 36.86], [5.45, 2.76, 36.07], [3.34, 2.77, 35.23], [5.47, 2.76, 33.85], [3.46, 2.79, 32.9], [4.25, 4.74, 32.04], [2.42, 8.36, 42.99], [0.32, 8.36, 42.32], [1.33, 10.22, 41.47], [0.32, 8.36, 40.01], [1.33, 10.22, 39.18], [2.33, 8.36, 38.35], [1.34, 10.22, 36.89], [2.3, 8.36, 36.01], [0.2, 8.36, 35.17], [2.26, 8.37, 33.7], [0.13, 8.47, 32.79], [1.41, 10.29, 32.2], [5.52, 6.5, 42.99], [3.43, 6.49, 42.32], [4.44, 8.36, 41.47], [3.43, 6.49, 40.01], [4.44, 8.36, 39.18], [5.44, 6.49, 38.35], [4.41, 8.36, 36.87], [5.42, 6.51, 35.99], [3.3, 6.49, 35.19], [5.37, 6.51, 33.67], [3.21, 6.48, 32.9], [4.19, 8.19, 32.02], [2.42, 12.09, 42.99], [0.32, 12.09, 42.32], [1.33, 13.95, 41.47], [0.32, 12.09, 40.01], [1.33, 13.95, 39.18], [2.33, 12.09, 38.35], [1.32, 13.93, 36.87], [2.33, 12.07, 36.02], [0.24, 12.11, 35.2], [2.36, 12.06, 33.71], [0.23, 12.07, 32.85], [1.23, 13.95, 32.04], [5.52, 10.23, 42.99], [3.43, 10.22, 42.32], [4.44, 12.09, 41.47], [3.43, 10.22, 40.01], [4.44, 12.09, 39.18], [5.44, 10.22, 38.35], [4.43, 12.08, 36.87], [5.45, 10.23, 36.07], [3.34, 10.2, 35.21], [5.48, 10.27, 33.85], [3.48, 10.16, 32.88], [4.31, 12.19, 32.09], [2.42, 15.82, 42.99], [0.32, 15.82, 42.32], [1.33, 17.68, 41.47], [0.32, 15.82, 40.01], [1.33, 17.68, 39.18], [2.33, 15.82, 38.35], [1.32, 17.68, 36.88], [2.31, 15.8, 36.07], [0.22, 15.81, 35.21], [2.32, 15.79, 33.79], [0.24, 15.8, 32.91], [1.25, 17.65, 32.17], [5.52, 13.95, 42.99], [3.43, 13.95, 42.32], [4.44, 15.82, 41.47], [3.43, 13.95, 40.01], [4.44, 15.81, 39.18], [5.44, 13.95, 38.35], [4.44, 15.82, 36.86], [5.43, 13.94, 36.03], [3.32, 13.95, 35.21], [5.44, 13.94, 33.72], [3.3, 13.96, 32.9], [4.32, 15.83, 32.21], [5.52, 17.68, 42.99], [3.43, 17.68, 42.32], [4.44, 0.9, 41.47], [3.43, 17.68, 40.01], [4.44, 0.9, 39.18], [5.44, 17.68, 38.35], [4.42, 0.9, 36.87], [5.44, 17.69, 36.02], [3.32, 17.67, 35.26], [5.43, 17.69, 33.71], [3.29, 17.66, 33.0], [4.23, 0.8, 32.2]], "largest_force_eV_per_A": 0.04}, "notes_on_the_results": {"known_limit": "Against measurements of liquid metals on crystals with a gap, this method's works of separation did worse than predicting no change. They are those of ideal, clean faces, and can be many times the measured ones, above all on diamond, SiC and nitrides. Our DFT code often warns that a k-mesh, which is shifted off Γ, lacks the crystal's symmetry. For 107 bulk crystals with that warning, the HSE06 gaps were within 0.1 eV of VASP's. Its effect on the slabs is untested. ", "warnings": ["Cu₂CdSnTe₄'s bare levels, and so the dipole, are those of its partly filled plane, and may be far from a real surface's. So may the line-up, where the crystals hardly bond.", "The Fermi level has reached r²SCAN's own valence band, whose carriers hold it back, so the barriers are less sure. The edges are read just behind the relaxed atoms.", "The joined cell has rearranged, moving an atom of Te in Cu₂CdSnTe₄ by 1.7 Å, and another search could end elsewhere.", "The crystals have begun to react or mix, and the values include that. These atoms have lost at least half of their shortest bonds to their own crystal, and are bonded to the other: 1 Te of Cu₂CdSnTe₄ (from Sn to Si).", "Alone, the slab of Cu₂CdSnTe₄ has rearranged, moving an atom of Cu by 1.3 Å. Its bare levels are that slab's, and the work is measured against it."]}, "run_times": ["structure search with the learned potential PET-MAD and D3 (216 atoms): 444 s on 16 vCPUs (AMD EPYC).", "r²SCAN+rVV10 potentials and edges of a bulk crystal in our DFT code (8 atoms): 8 s on 16 vCPUs (AMD EPYC).", "HSE06 band edges of a bulk crystal in our DFT code (8 atoms): 22 s on 16 vCPUs (Intel Xeon).", "r²SCAN+rVV10 relaxation of a slab in our DFT code, 3 runs (96 to 216 atoms): 246 to 2,187 s each on 16 vCPUs (AMD EPYC).", "r²SCAN+rVV10 single point of a slab in our DFT code (216 atoms): 353 s on 60 vCPUs (Intel Xeon).", "r²SCAN+rVV10 single point of a slab in our DFT code, 2 runs (96 to 120 atoms): 147 to 148 s each on 16 vCPUs (AMD EPYC)."]}